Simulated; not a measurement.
{"formula": "NbTcP", "space_group": "Pnma", "property": "Bader charges", "method": {"name": "r²SCAN, with Bader's analysis of the density", "program": "our DFT code", "known_error": "In our tests on over 100 crystals, our DFT code's and VASP's mean charges of an element differed by 0.01 e in the median, and by about 0.3 e at most, in perchlorates, where our DFT code's match a calculation with all the electrons."}, "notes": ["A Bader charge is not an oxidation state: in a salt it's usually smaller, and in an alloy it also counts how the atoms share the space.", "Our own script averages the atoms' charges, and gives any maximum of the density on a bond between two like atoms of a non-metal or metalloid to those atoms.", "Electrons between the atoms, as in an electride, count as an atom's unless the density has a maximum there."], "structure": {"cell": {"a": 6.243, "b": 3.815, "c": 7.282}, "sites": [["Nb", "4c", 0.0249, 0.25, 0.1759], ["Tc", "4c", 0.1547, 0.25, 0.5579], ["P", "4c", 0.2756, 0.25, 0.8724]], "relaxed_in": "r²SCAN", "starting_structure": "a guess, made by putting other elements into another crystal's structure, and relaxing or resizing it with learned potentials"}, "values": {"mean_charges_e": {"Nb": 1.24, "Tc": -0.14, "P": -1.1}, "mean_basin_volumes_Å3": {"Nb": 13.4, "Tc": 15.0, "P": 15.0}}, "ground_state": {"method": "r²SCAN", "program": "our DFT code", "energy_above_hull_meV_per_atom": 0, "magnetic_order": "none"}, "run_times": {"this_property": ["Our DFT code, r²SCAN single point with Bader charges (12 atoms, 540 k-points): 21 s on 16 vCPUs (Intel Xeon)."]}}